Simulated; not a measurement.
{"title": "Diffusion of I through Ta₂N, as an interstitial", "series": ["I in conducting nitrides, between the sites", "Light impurities in Ta₂N, between the sites"], "method": "Plane-wave PAW DFT in VASP 6.6.1, in a neutral periodic cell of the ideal crystal, of fixed size, with no spin–orbit coupling. The supercells have no spin, though PBEsol tested the guest's main structures for a moment. The learned potentials PET-OMat-S 1.0 and PET-MAD-S 1.6 proposed structures and shaped the optimiser's steps, and give none of the values. r²SCAN relaxed them with quicker settings: a coarse 2×2×2 k-mesh, a smearing of 0.2 eV, a cutoff of 400 eV, and softer PAW datasets, some with fewer semicore shells. Those also gave the guest's force constants, by central differences with the host held still. Its final energies are single points at 500 eV, with the recommended or harder datasets, on a 5×5×5 mesh in the coarse mesh's density (Harris's energy), extrapolated from a smearing of 0.1 eV to none. For those each structure was given any symmetry that it had within 0.1 Å, and stretched to those datasets' lattice, which was relaxed at 800 eV. r²SCAN+rVV10, PBEsol and RPBE gave single points at those structures on the coarse mesh, stretched to each one's own lattice (for r²SCAN+rVV10 only to first order, by the pressure), and take r²SCAN's correction for the mesh and its force constants. Each relaxed its own gases and elements.", "search": "Between them the potentials found 61 forms and tried 263 paths. r²SCAN's runs on those that could matter numbered 84 for single points, 2 for relaxations and 12 for searches for saddles. Each new saddle that converged was followed down to its ends. Twenty random cases were searched again, harder and from another seed but with the same potentials. They gave no path that was over 0.02 eV (1%) lower. The guest may push out a host atom that stays near, but the crystal has no other defect. In a real film, grain boundaries are often much faster than the lattice.", "definitions": "A migration barrier is the highest saddle of the lowest path found on which the guest can travel without end in those directions, over its lowest form. Directions are on the conventional cell's three axes. The diffusivity is a lone interstitial's, from harmonic transition-state theory for each hop found, summed over the crystal's network of them. It counts only the guest's own vibrations, and leaves out the host's, tunnelling, recrossing, expansion, melting and changes of phase. The theory fails where a barrier is under a few kT, and an error of 0.1 eV is 0.75 decades at 400 °C. The activation energy and D₀ are those of the tangent to ln D against 1/kT. The permeability is the interstitials' steady flux times a film's thickness, with 1 bar of each named gas on one side and no guest on the other. It assumes a dilute solution, surfaces in equilibrium with the gases, and that no compound of the guest forms, so under a reactive gas it's only a coefficient, to be scaled down to the guest's real activity. A relaxation volume is the defect's swelling of the crystal at a fixed shape: the rise in the cell's pressure times its volume, over the bulk modulus for an even scaling of the perfect crystal. A free crystal's can differ much where the crystal is anisotropic or its atoms shift under pressure, and a small one even in sign. The strain energy is roughly what the even swelling would release, and hasn't been taken off.", "known_errors": "We found no sound measurement for this sort of guest and host, so these values are unchecked. In tests, a still finer mesh moved barriers by up to 0.04 eV (3%) in eight cases, harder datasets at 600 eV by up to 0.01 eV (1%) in six, and a self-consistent density by as much in five. The fine mesh's own correction can be 0.2 eV (about 10%), so the path that the coarse one chose may not be quite the lowest. The cell's size wasn't tested. Relaxation volumes come from the coarse mesh, and were up to 12% off for five interstitials, and probably about 20% for copper's vacancy, though one doubtful test gave 50%. A hop that seemed to lie well under the highest had only one single point, which can miss its top.", "doubts": ["Some of these results are doubtful; see the notes after them."], "host": {"name": "Ta₂N", "structure": "ε-Fe₂N type, a hexagonal metal with half its octahedral holes filled", "space_group": "P-31m (162)", "r²SCAN lattice constants, Å": [5.297, 5.297, 4.936], "r²SCAN bulk modulus, under a uniform stretch with no relaxation, GPa": 302, "supercell": "108 sites, about 12 Å or more from their images", "formation energy, eV per atom": {"r²SCAN": -1.01, "r²SCAN+rVV10": -1.06, "PBEsol": -1.05, "RPBE": -0.78}, "r²SCAN mean Bader charges, e": {"Ta": 0.9, "N": -1.81}}, "traps": "In r²SCAN, the N vacancy binds this guest by 2.24 eV. That vacancy isn't a plain one: with the guest a host atom leaves its site. In r²SCAN, the Ta vacancy binds this guest by 7.10 eV. That vacancy isn't a plain one: with the guest a host atom leaves its site. With vacancies in equilibrium, r²SCAN has at most about 10^-35 of the guests as interstitials at 400 °C. So a measured diffusivity would be that much lower, unless the guest moves faster with vacancies, which wasn't calculated. Such traps lower the effective diffusivity, but not the steady permeation by interstitials.", "values": {"migration barrier within the (0 0 1) plane, eV": {"static": {"r²SCAN": 1.44, "r²SCAN+rVV10": 1.44, "PBEsol": 1.32, "RPBE": 1.29}, "with zero-point energies": {"r²SCAN": 1.43, "r²SCAN+rVV10": 1.43, "PBEsol": 1.31, "RPBE": 1.28}}, "migration barrier in all three dimensions, eV": {"static": {"r²SCAN": 2.74, "r²SCAN+rVV10": 2.77, "PBEsol": 2.73, "RPBE": 2.47}, "with zero-point energies": {"r²SCAN": 2.73, "r²SCAN+rVV10": 2.76, "PBEsol": 2.72, "RPBE": 2.46}}, "agreement": "r²SCAN, r²SCAN+rVV10, PBEsol and RPBE put the lowest static barrier from 1.29 to 1.44 eV, a spread of 10% of r²SCAN's value.", "diffusivity in the fastest direction": {"direction, in r²SCAN at 400 °C": "within the (0 0 1) plane", "log₁₀ D, with D in m²/s": {"100 °C": {"r²SCAN": -27.0, "r²SCAN+rVV10": -27.1, "PBEsol": -25.4, "RPBE": -25.1}, "400 °C": {"r²SCAN": -18.4, "r²SCAN+rVV10": -18.4, "PBEsol": -17.5, "RPBE": -17.3}, "800 °C": {"r²SCAN": -14.4, "r²SCAN+rVV10": -14.4, "PBEsol": -13.8, "RPBE": -13.7}}, "activation energy at 400 °C, eV": {"r²SCAN": 1.43, "r²SCAN+rVV10": 1.44, "PBEsol": 1.32, "RPBE": 1.29}, "log₁₀ D₀ at 400 °C, with D₀ in m²/s": {"r²SCAN": -7.6, "r²SCAN+rVV10": -7.6, "PBEsol": -7.7, "RPBE": -7.7}}, "diffusivity in the slowest direction": {"direction, in r²SCAN at 400 °C": "along [0 0 1]", "log₁₀ D, with D in m²/s": {"100 °C": {"r²SCAN": -43.3, "r²SCAN+rVV10": -43.7, "PBEsol": -43.3, "RPBE": -39.7}, "400 °C": {"r²SCAN": -26.8, "r²SCAN+rVV10": -27.1, "PBEsol": -26.9, "RPBE": -24.9}, "800 °C": {"r²SCAN": -19.2, "r²SCAN+rVV10": -19.4, "PBEsol": -19.3, "RPBE": -18.1}}, "activation energy at 400 °C, eV": {"r²SCAN": 2.72, "r²SCAN+rVV10": 2.76, "PBEsol": 2.72, "RPBE": 2.46}, "log₁₀ D₀ at 400 °C, with D₀ in m²/s": {"r²SCAN": -6.4, "r²SCAN+rVV10": -6.4, "PBEsol": -6.5, "RPBE": -6.5}}, "log₁₀ of the permeability in the fastest direction, in atoms m⁻¹ s⁻¹": {"under I₂": {"100 °C": {"r²SCAN": -147.3, "r²SCAN+rVV10": -144.6, "PBEsol": -138.3, "RPBE": -144.7}, "400 °C": {"r²SCAN": -74.5, "r²SCAN+rVV10": -73.0, "PBEsol": -69.5, "RPBE": -73.1}, "800 °C": {"r²SCAN": -40.7, "r²SCAN+rVV10": -39.7, "PBEsol": -37.5, "RPBE": -39.8}}, "under HI and H₂": {"100 °C": {"r²SCAN": -149.0, "r²SCAN+rVV10": -146.2, "PBEsol": -140.1, "RPBE": -145.9}, "400 °C": {"r²SCAN": -75.6, "r²SCAN+rVV10": -74.1, "PBEsol": -70.7, "RPBE": -74.0}, "800 °C": {"r²SCAN": -41.5, "r²SCAN+rVV10": -40.6, "PBEsol": -38.4, "RPBE": -40.5}}}}, "the lowest form, in r²SCAN": {"form": "The guest lies 0.91 Å from the nearest site, which is one of N. Sites with no atom of their own within 0.7 Å: N (0.9 Å from the guest), Ta (1.4 Å from the guest). An atom of Ta (2.4 Å from the guest) lies off the sites, or shares one. An atom of N (2.9 Å from the guest) lies off the sites, or shares one.", "guest's nearest atoms' distances, Å": {"Ta": [2.44, 2.52, 2.54, 2.64, 2.75, 3.01, 3.02], "N": [2.86, 2.89, 2.95, 3.1]}, "guest's Bader charge, e": -0.81, "guest's Bader volume, Å³": 20.6, "quanta of the guest's vibrations, meV": [19, 26, 36], "relaxation volume, Å³": 26.9, "strain energy of the fixed cell, eV": 0.48, "atoms around the guest (x y z from it, Å)": "Ta -1.67 -1.00 -1.47; Ta 2.15 0.94 -0.93; Ta 1.47 -0.74 1.93; Ta -1.90 0.83 1.63; Ta -0.85 2.43 -0.96; N 0.07 0.84 2.74; N -2.78 -0.70 0.38; N 2.84 -0.71 0.29; Ta 1.81 -2.21 -0.94; Ta 0.91 2.42 1.57; N 0.00 -2.21 -2.18; Ta -1.76 -2.20 1.60"}, "the highest saddle for travel within the (0 0 1) plane, in r²SCAN": {"on a hop in which": "the guest moves 1.17 Å", "form": "The guest lies 2.03 Å from the nearest site, which is one of Ta.", "guest's nearest atoms' distances, Å": {"Ta": [2.51, 2.51, 2.54, 2.54, 2.55, 2.55], "N": [2.7, 2.7, 2.91, 3.11, 3.11]}, "guest's Bader charge, e": -0.76, "guest's Bader volume, Å³": 19.5, "quanta of the guest's vibrations across the path, meV": [30, 34], "relaxation volume, Å³": 27.1, "strain energy of the fixed cell, eV": 0.48, "atoms around the guest (x y z from it, Å)": "Ta 0.85 -1.72 -1.61; Ta -0.85 -1.72 1.61; Ta -1.96 0.35 -1.57; Ta 1.96 0.35 1.57; Ta 1.04 1.79 -1.48; Ta -1.04 1.79 1.48; N -0.02 0.16 -2.69; N 0.02 0.16 2.69; N 0.00 -2.91 0.00; N -2.62 1.67 0.01; N 2.62 1.67 -0.01"}, "the highest saddle for travel in all three dimensions, in r²SCAN": {"on a hop in which": "an atom of N moves 1.69 Å", "form": "The guest lies 1.4 Å from the nearest site, which is one of Ta. Sites with no atom of their own within 0.7 Å: Ta (1.4 Å from the guest), N (2.3 Å from the guest). An atom of Ta (2.4 Å from the guest) lies off the sites, or shares one. An atom of N (2.7 Å from the guest) lies off the sites, or shares one.", "guest's nearest atoms' distances, Å": {"Ta": [2.45, 2.52, 2.54, 2.62, 2.71, 3.0, 3.08], "N": [2.7, 2.82, 2.92, 3.0, 3.16]}, "guest's Bader charge, e": -0.76, "guest's Bader volume, Å³": 20.2, "quanta of the guest's vibrations, meV": [20, 27, 35], "relaxation volume, Å³": 30.3, "strain energy of the fixed cell, eV": 0.6, "atoms around the guest (x y z from it, Å)": "Ta 0.11 1.94 -1.49; Ta 1.39 -0.79 1.95; Ta 0.20 -2.39 -0.84; Ta -1.57 1.21 1.72; N -0.08 -1.13 -2.46; Ta -2.51 -0.44 -0.91; N -0.69 2.70 0.40; N 2.06 -2.05 0.34; N -0.62 -0.48 2.89; Ta -1.55 -1.97 1.65; Ta 2.94 -0.46 -0.80; N 2.03 1.14 -2.13; Ta 1.13 2.60 1.54"}, "path": {"about": "These hops can be repeated without end, with any steps between forms that differ by under 0.35 Å, which are taken to have no barrier and aren't listed. Energies here are r²SCAN's with the quicker settings, which can be 0.1 eV or more off, over form A, which is the lowest. A form with no energy wasn't fully relaxed in DFT, and its shape may be a learned potential's. A is in none of these hops, so the barrier includes their forms' height over it, and reaching them from A may cost more.", "forms": {"A": {"energy, eV": 0.0, "form": "The guest lies 0.91 Å from the nearest site, which is one of N. Sites with no atom of their own within 0.7 Å: N (0.9 Å from the guest), Ta (1.4 Å from the guest). An atom of Ta (2.4 Å from the guest) lies off the sites, or shares one. An atom of N (2.9 Å from the guest) lies off the sites, or shares one.", "guest's nearest atoms' distances, Å": {"Ta": [2.44, 2.52, 2.54, 2.64, 2.75, 3.01, 3.02], "N": [2.86, 2.89, 2.95, 3.1]}}, "B": {"energy, eV": null, "form": "The guest lies 1.73 Å from the nearest site, which is one of Ta. Sites with no atom of their own within 0.7 Å: Ta (1.7 Å from the guest), Ta (1.7 Å from the guest). An atom of Ta (2.5 Å from the guest) lies off the sites, or shares one. An atom of Ta (2.5 Å from the guest) lies off the sites, or shares one.", "guest's nearest atoms' distances, Å": {"Ta": [2.47, 2.47, 2.56, 2.56, 2.77, 2.77, 3.19, 3.19], "N": [2.74, 2.74, 2.87, 2.87]}}, "C": {"energy, eV": null, "form": "The guest lies 1.61 Å from the nearest site, which is one of Ta. Sites with no atom of their own within 0.7 Å: Ta (1.6 Å from the guest), Ta (1.6 Å from the guest). An atom of Ta (2.4 Å from the guest) lies off the sites, or shares one. An atom of Ta (2.4 Å from the guest) lies off the sites, or shares one.", "guest's nearest atoms' distances, Å": {"Ta": [2.44, 2.44, 2.58, 2.58, 2.93, 2.93, 3.0, 3.0], "N": [2.76, 2.76, 2.82, 2.83]}}, "D": {"energy, eV": null, "form": "The guest lies 1.51 Å from the nearest site, which is one of Ta. Sites with no atom of their own within 0.7 Å: Ta (1.5 Å from the guest), Ta (1.5 Å from the guest). An atom of Ta (2.4 Å from the guest) lies off the sites, or shares one. An atom of Ta (2.4 Å from the guest) lies off the sites, or shares one.", "guest's nearest atoms' distances, Å": {"Ta": [2.43, 2.43, 2.66, 2.67, 2.82, 2.82], "N": [2.79, 2.8, 2.84, 2.85, 3.03, 3.04]}}}, "hops": [{"from": "B", "to": "B", "in which": "the guest moves 1.17 Å", "top, eV": 1.42}, {"from": "C", "to": "D", "top, eV": null, "note": "No saddle was shown to join these forms. The path is a learned potential's or a straight one, which DFT checked only by single points."}, {"from": "D", "to": "D", "top, eV": null, "note": "No saddle was shown to join these forms. The path is a learned potential's or a straight one, which DFT checked only by single points."}, {"from": "D", "to": "C", "top, eV": null, "note": "No saddle was shown to join these forms. The path is a learned potential's or a straight one, which DFT checked only by single points."}]}, "notes_on_the_results": {"doubts": ["This crystal has empty places, and in the lowest interstitial at least one of its atoms has left its own site, which may take a high barrier. By the quicker settings, the guest in the undisturbed crystal lies about 1.0 eV higher, and would have a higher solution energy, a stronger binding to vacancies and perhaps a lower barrier, by up to that much.", "The fixed cell holds 0.48 eV of strain with the lowest interstitial, and in a larger one its energy would probably be lower by half of that or more.", "The fixed cell holds 0.48 eV of strain with the highest saddle, and in a larger one its energy would probably be lower by half of that or more.", "The fixed cell holds 0.60 eV of strain with the highest saddle of a further direction, and in a larger one its energy would probably be lower by half of that or more.", "At a limiting saddle it's mostly the host's atoms that move, so its prefactor assumes a quantum of 20 meV for them."]}, "run_times": ["a perfect crystal, relaxed in r²SCAN in VASP, 3 runs (1 to 9 atoms): 60 to 1,404 s each on 32 vCPUs (AMD EPYC, Intel Xeon).", "a perfect crystal, relaxed in PBEsol in VASP, 2 runs (1 to 9 atoms): 65 to 1,198 s each on 32 vCPUs (Intel Xeon).", "a perfect crystal, relaxed in RPBE in VASP, 2 runs (1 to 9 atoms): 53 to 1,016 s each on 32 vCPUs (AMD EPYC, Intel Xeon).", "a perfect crystal, relaxed in r²SCAN+rVV10 in VASP, 2 runs (1 to 9 atoms): 73 to 1,318 s each on 32 vCPUs (AMD EPYC).", "a reference gas, relaxed in r²SCAN in VASP, with its vibrations, 4 runs (2 atoms): 191 to 381 s each on 16 vCPUs (AMD EPYC, Intel Xeon).", "a reference gas, relaxed in PBEsol in VASP, with its vibrations, 4 runs (2 atoms): 65 to 195 s each on 16 vCPUs (AMD EPYC).", "a reference gas, relaxed in RPBE in VASP, with its vibrations, 4 runs (2 atoms): 65 to 185 s each on 16 vCPUs (AMD EPYC).", "a reference gas, relaxed in r²SCAN+rVV10 in VASP, with its vibrations, 4 runs (2 atoms): 435 to 1,448 s each on 16 vCPUs (AMD EPYC, Intel Xeon).", "single points in r²SCAN and r²SCAN+rVV10 in VASP, with Bader charges by critic2, and r²SCAN's levels on the fine mesh, 9 runs (108 to 109 atoms): 2,813 to 9,366 s each on 32 vCPUs (AMD EPYC).", "a PBEsol single point in VASP, on the coarse mesh, 9 runs (108 to 109 atoms): 565 to 1,132 s each on 16 vCPUs (AMD EPYC).", "a RPBE single point in VASP, on the coarse mesh, 9 runs (108 to 109 atoms): 640 to 1,140 s each on 16 vCPUs (AMD EPYC, Intel Xeon).", "a search for forms and paths with the learned potential PET-OMat-S 1.0, which only proposes structures (109 atoms): 2,657 s on 8 vCPUs (Intel Xeon).", "a search for forms and paths with the learned potential PET-MAD-S 1.6, which only proposes structures (109 atoms): 1,833 s on 8 vCPUs (Intel Xeon).", "the choice of the next runs, with any further paths from the learned potential PET-OMat-S 1.0, 11 runs: 2 to 55 s each on 4 vCPUs (AMD EPYC, Intel Xeon).", "a r²SCAN single point in VASP, to screen a proposed structure, 84 runs (109 atoms): 441 to 2,222 s each on 16 vCPUs (AMD EPYC, Intel Xeon).", "a r²SCAN relaxation in VASP, with the guest's force constants, 2 runs (109 atoms): 1,740 to 2,075 s each on 32 vCPUs (AMD EPYC, Intel Xeon).", "a r²SCAN search for a saddle in VASP, with the guest's force constants and a descent to its ends, 9 runs (109 atoms): 2,014 to 9,088 s each on 32 vCPUs (AMD EPYC, Intel Xeon).", "a r²SCAN search for a saddle in VASP, from an elastic band, with the guest's force constants and a descent to its ends, 3 runs (109 atoms): 8,655 to 17,309 s each on 32 vCPUs (AMD EPYC).", "PBEsol single points in VASP, with and without spin, 2 runs (109 atoms): 1,211 to 1,625 s each on 16 vCPUs (AMD EPYC)."]}